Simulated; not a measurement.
{"material": "Fm-3m ZrO₂(110) on P6₃/mmc Mg₃BN₃(10-10)", "family": "junctions of semiconductors and insulators", "design": {"substrate": "Mg3BN3", "film": "ZrO2 Fm-3m", "fit": 1}, "method": "One abrupt interface between two stoichiometric slabs in vacuum, at 0 K, with the film strained to the substrate. Indices are on the axes of each space group's standard setting. Each crystal was relaxed beforehand in r²SCAN+rVV10 in VASP. The learned potential PET-MAD ranked its faces and endings, and with D3 chose the arrangement, and but for magnetic metals and some other magnets set the film's thinning and inner displacements and each slab's far face, which DFT holds as they are. r²SCAN+rVV10 in our DFT code (PAW, 480 eV, dipole correction) relaxed up to 6 Å on each side of the interface, and the same atoms of each slab alone, for up to three pairs of endings. The values are those of the pair with the highest work of separation less the cost of its two cuts, which is the potential's less what the bare slabs gain in DFT. Band edges are those of the unstrained bulk crystals in HSE06, plus any spin–orbit shift from r²SCAN in VASP, lined up by the atoms' potentials in each slab's middle, and followed to the interface along any field there.", "check_against_measurements": {"summary": "The valence offsets were compared with published measurements on 103 pairs, whatever face was measured, and the conduction offsets on 40, many of them derived from measured gaps. They were 0.91 and 0.93 eV off (root mean square). Half of the valence offsets were within 0.38 eV, but 19 missed by over 1 eV, and the worst by 3.9 eV. Sorted afterwards, those with a face that is said to be made neutral by a partly filled plane, or with a warning of a field, did no better than predicting no change, and those with a gap of over 6 eV were about 1.2 eV off. The work and the dipole are unchecked. About a fifth of the library was added after this comparison: most of its magnets, ordered alloys and semimetals, every crystal of over 24 atoms, and those with Pr, Nd or a noble gas.", "properties": {"valence offset": {"bar": "missed, with a mean error in a change of 0.92 eV, against a bar of 0.35 and 1.76 for predicting no change", "least_change_taken_as_resolved": "0.95 eV"}, "conduction offset": {"bar": "missed, with a mean error in a change of 0.70 eV, against a bar of 0.35 and 1.42 for predicting no change", "least_change_taken_as_resolved": "0.95 eV"}}}, "known_limit": "Our DFT code often warns that a k-mesh, which is shifted off Γ, lacks the crystal's symmetry. For 107 bulk crystals with that warning, the HSE06 gaps were within 0.1 eV of VASP's. Its effect on the slabs is untested.", "warnings": ["Nothing tests how far the two crystals would react in time, or whether this interface could be grown. Other faces, endings or oxygen contents can give very different values."], "substrate": {"formula": "Mg3BN3", "space_group": "P6_3/mmc", "lattice_lengths_A": [3.521, 3.521, 15.99], "face": "(10-10)", "cells_in_the_ending": 1, "outer_planes_before_relaxing": "Mg₂N, Mg₂B₂N₄ at 1.0 Å, Mg₂N at 2.0 Å", "on_the_relaxed_bare_face": "each element's outermost atom lies at a depth of 0.0 Å for Mg, 0.0 Å for N and 0.9 Å for B", "hse06_gap_eV": 2.58, "r2scan_rvv10_gap_without_spin_orbit_coupling_eV": 1.81, "spin_orbit_coupling_included": false, "bare_ionisation_energy_eV": 4.62, "bare_electron_affinity_eV": 2.04}, "film": {"formula": "ZrO2", "space_group": "Fm-3m", "lattice_lengths_A": [5.081, 5.081, 5.081], "face": "(110)", "cells_in_the_ending": 1, "outer_planes_before_relaxing": "ZrO₂, ZrO₂ at 1.8 Å", "on_the_relaxed_bare_face": "each element's outermost atom lies at a depth of 0.0 Å for O and 0.4 Å for Zr", "note": "The lattice lengths are the unstrained crystal's, and the bare levels the strained film's.", "hse06_gap_eV": 5.0, "r2scan_rvv10_gap_without_spin_orbit_coupling_eV": 3.89, "spin_orbit_coupling_included": true, "bare_ionisation_energy_eV": 7.22, "bare_electron_affinity_eV": 2.22}, "fit": "3 cells of ZrO₂(110) on 1 of Mg₃BN₃(10-10), with [1-10] along [1-210], in 56.3 Å² and 183 atoms; the film is strained by +4.9% and −2.0% in the plane and +0.4% along its normal", "values": {"valence_offset_eV": -1.85, "conduction_offset_eV": 0.56, "work_of_separation_J_per_m2": 1.88, "shortest_distance_across_A": 1.98, "interface_dipole_eV": 0.74, "alignment": "straddling (type I), with the lower conduction edge in Mg₃BN₃ and the higher valence edge in Mg₃BN₃"}, "standard_errors": {}, "definitions": {"valence_offset_eV": "The film's valence edge less the substrate's.", "conduction_offset_eV": "The film's conduction edge less the substrate's.", "work_of_separation_J_per_m2": "The energy to part the interface into two relaxed slabs, with the film still strained.", "shortest_distance_across_A": "The shortest distance between an atom of the substrate and one of the film.", "interface_dipole_eV": "How far joining raises the film's levels against the substrate's, from where a common vacuum level puts them."}, "search": ["the learned potential PET-MAD, with D3's dispersion, relaxed 32 placings, and has a work of separation of 1.95 J/m² for this one", "Mg₃BN₃ ends, before relaxing and in one cell of its face, in Mg₂N, Mg₂B₂N₄ at 1.0 Å, Mg₂N at 2.0 Å", "ZrO₂ ends, before relaxing and in one cell of its face, in ZrO₂, ZrO₂ at 1.8 Å"], "other_endings": [], "bonding": "shortest distance across 1.98 Å (O–Mg, the film's atom first); contacts within 1.17 times their covalent radii and 0.7 Å of both atoms' shortest: O–Mg 7.1 per nm² at 1.98–2.21 Å, Zr–N 5.3 per nm² at 2.06–2.44 Å, Zr–B 3.6 per nm² at 2.89–2.98 Å", "structure": {"cell_A": [[3.521, 0.0, 0.0], [0.0, 15.99, 0.0], [0.0, 0.0, 50.4]], "symbols": "Mg Mg N Mg Mg B B N N N N Mg Mg N Mg Mg N Mg Mg B B N N N N Mg Mg N Mg Mg N Mg Mg B B N N N N Mg Mg N Mg Mg N Mg Mg B B N N N N Mg Mg N Mg Mg N Mg Mg B B N N N N Mg Mg N Mg Mg N Mg Mg B B N N N N Mg Mg N Zr O O Zr O O Zr O O Zr O O Zr O O Zr O O Zr O O Zr O O Zr O O Zr O O Zr O O Zr O O Zr O O Zr O O Zr O O Zr O O Zr O O Zr O O Zr O O Zr O O Zr O O Zr O O Zr O O Zr O O Zr O O Zr O O Zr O O Zr O O Zr O O Zr O O Zr O O Zr O O Zr O O", "substrate_atoms": 84, "positions_from_the_learned_potential_A": [[3.52, 2.03, 6.83], [3.52, 5.97, 6.84], [3.52, 4.0, 6.83], [1.76, 11.98, 7.9], [1.76, 3.99, 7.76], [1.76, 15.87, 7.69], [1.76, 8.13, 7.69], [1.76, 14.56, 7.84], [1.76, 1.24, 7.62], [1.76, 6.77, 7.62], [1.76, 9.44, 7.83], [0.0, 14.05, 8.76], [3.52, 9.93, 8.77], [3.52, 11.99, 8.75], [1.76, 1.94, 9.73], [1.76, 6.05, 9.73], [1.76, 4.0, 9.78], [0.0, 11.99, 10.8], [3.52, 4.0, 10.79], [3.52, 15.98, 10.79], [3.52, 8.0, 10.79], [0.0, 14.64, 10.82], [0.0, 1.33, 10.76], [0.0, 6.66, 10.76], [0.0, 9.34, 10.82], [1.76, 14.03, 11.8], [1.76, 9.96, 11.8], [1.76, 11.99, 11.8], [0.0, 1.96, 12.82], [0.0, 6.03, 12.82], [0.0, 4.0, 12.82], [1.76, 11.99, 13.83], [1.76, 4.0, 13.83], [1.76, 0.0, 13.83], [1.76, 8.0, 13.83], [1.76, 14.65, 13.83], [1.76, 1.34, 13.83], [1.76, 6.66, 13.83], [1.76, 9.33, 13.83], [3.52, 14.03, 14.85], [3.52, 9.96, 14.85], [3.52, 11.99, 14.85], [1.76, 1.96, 15.87], [1.76, 6.03, 15.87], [1.76, 4.0, 15.87], [3.52, 11.99, 16.88], [3.52, 4.0, 16.88], [3.52, 0.0, 16.88], [3.52, 8.0, 16.88], [3.52, 14.65, 16.88], [3.52, 1.34, 16.88], [3.52, 6.66, 16.88], [3.52, 9.33, 16.88], [1.76, 14.03, 17.9], [1.76, 9.96, 17.9], [1.76, 11.99, 17.9], [0.05, 2.0, 18.97], [0.05, 6.02, 18.95], [0.04, 4.01, 18.98], [1.68, 12.06, 19.87], [1.79, 4.14, 20.1], [1.78, 15.96, 19.95], [1.78, 7.87, 19.98], [1.74, 14.63, 19.9], [1.83, 1.31, 19.99], [1.84, 6.53, 20.07], [1.73, 9.2, 19.85], [3.51, 14.01, 20.9], [3.5, 9.92, 20.77], [3.43, 11.97, 20.79], [1.9, 1.97, 21.99], [1.97, 6.0, 22.29], [1.81, 3.99, 22.22], [3.13, 11.78, 22.74], [0.01, 3.69, 23.32], [0.1, 0.12, 22.91], [0.07, 8.15, 22.95], [0.02, 14.79, 22.8], [0.21, 1.44, 23.06], [0.28, 6.85, 23.15], [3.44, 9.47, 22.81], [1.81, 14.14, 23.82], [1.75, 9.83, 24.01], [1.3, 12.07, 23.72], [0.64, 12.32, 43.28], [2.4, 11.06, 43.57], [2.4, 8.25, 43.57], [2.4, 9.65, 41.95], [0.64, 8.33, 41.73], [0.64, 10.97, 41.73], [0.63, 12.31, 39.84], [2.4, 10.98, 39.92], [2.4, 8.3, 39.92], [2.39, 9.65, 38.14], [0.63, 8.31, 38.14], [0.63, 10.99, 38.14], [0.63, 12.32, 36.33], [2.39, 10.98, 36.33], [2.39, 8.32, 36.33], [2.39, 9.65, 34.53], [0.63, 8.31, 34.53], [0.63, 10.99, 34.53], [0.63, 12.32, 32.73], [2.39, 10.98, 32.73], [2.39, 8.32, 32.73], [2.39, 9.65, 30.92], [0.63, 8.31, 30.92], [0.63, 10.99, 30.92], [0.64, 12.36, 29.24], [2.41, 11.34, 29.16], [2.36, 8.63, 29.1], [2.43, 9.38, 27.14], [0.5, 7.8, 27.26], [0.7, 10.46, 27.34], [0.75, 12.05, 25.72], [2.54, 10.84, 25.6], [2.11, 8.29, 25.32], [0.64, 6.99, 43.28], [2.4, 5.73, 43.57], [2.4, 2.92, 43.57], [2.4, 4.32, 41.95], [0.64, 3.0, 41.73], [0.64, 5.64, 41.73], [0.63, 6.98, 39.84], [2.4, 5.65, 39.92], [2.4, 2.97, 39.92], [2.39, 4.32, 38.14], [0.63, 2.98, 38.14], [0.63, 5.66, 38.14], [0.63, 6.99, 36.33], [2.39, 5.65, 36.33], [2.39, 2.99, 36.33], [2.39, 4.32, 34.53], [0.63, 2.98, 34.53], [0.63, 5.66, 34.53], [0.63, 6.99, 32.73], [2.39, 5.65, 32.73], [2.39, 2.99, 32.73], [2.39, 4.32, 30.92], [0.63, 2.98, 30.92], [0.63, 5.66, 30.92], [0.62, 7.05, 29.22], [2.38, 6.0, 29.09], [2.43, 3.34, 29.01], [2.41, 4.06, 26.94], [0.72, 2.5, 27.17], [0.63, 5.13, 27.06], [0.6, 6.71, 25.52], [2.33, 5.63, 25.29], [2.67, 2.98, 25.18], [0.64, 1.66, 43.28], [2.4, 0.4, 43.57], [2.4, 13.58, 43.57], [2.4, 14.98, 41.95], [0.64, 13.66, 41.73], [0.64, 0.31, 41.73], [0.63, 1.65, 39.84], [2.4, 0.32, 39.92], [2.4, 13.63, 39.92], [2.39, 14.98, 38.14], [0.63, 13.64, 38.14], [0.63, 0.33, 38.14], [0.63, 1.66, 36.33], [2.39, 0.32, 36.33], [2.39, 13.65, 36.33], [2.39, 14.98, 34.53], [0.63, 13.64, 34.53], [0.63, 0.33, 34.53], [0.63, 1.66, 32.73], [2.39, 0.32, 32.73], [2.39, 13.65, 32.73], [2.39, 14.98, 30.92], [0.63, 13.64, 30.92], [0.63, 0.33, 30.92], [0.61, 1.76, 29.17], [2.37, 0.69, 29.02], [2.43, 14.02, 29.12], [2.31, 14.78, 27.21], [0.71, 13.27, 27.4], [0.54, 15.87, 27.12], [0.42, 1.3, 25.51], [2.21, 0.25, 25.26], [2.51, 13.57, 25.58]], "relaxed_positions_A": [[3.52, 2.03, 6.83], [3.52, 5.97, 6.84], [3.52, 4.0, 6.83], [1.76, 11.98, 7.9], [1.76, 3.99, 7.76], [1.76, 15.87, 7.69], [1.76, 8.13, 7.69], [1.76, 14.56, 7.84], [1.76, 1.24, 7.62], [1.76, 6.77, 7.62], [1.76, 9.44, 7.83], [0.0, 14.05, 8.76], [3.52, 9.93, 8.77], [3.52, 11.99, 8.75], [1.76, 1.94, 9.73], [1.76, 6.05, 9.73], [1.76, 4.0, 9.78], [0.0, 11.99, 10.8], [3.52, 4.0, 10.79], [3.52, 15.98, 10.79], [3.52, 8.0, 10.79], [0.0, 14.64, 10.82], [0.0, 1.33, 10.76], [0.0, 6.66, 10.76], [0.0, 9.34, 10.82], [1.76, 14.03, 11.8], [1.76, 9.96, 11.8], [1.76, 11.99, 11.8], [0.0, 1.96, 12.82], [0.0, 6.03, 12.82], [0.0, 4.0, 12.82], [1.76, 11.99, 13.83], [1.76, 4.0, 13.83], [1.76, 0.0, 13.83], [1.76, 8.0, 13.83], [1.76, 14.65, 13.83], [1.76, 1.34, 13.83], [1.76, 6.66, 13.83], [1.76, 9.33, 13.83], [3.52, 14.03, 14.85], [3.52, 9.96, 14.85], [3.52, 11.99, 14.85], [1.76, 1.96, 15.87], [1.76, 6.03, 15.87], [1.76, 4.0, 15.87], [3.52, 11.99, 16.88], [3.52, 4.0, 16.88], [3.52, 0.0, 16.88], [3.52, 8.0, 16.88], [3.52, 14.65, 16.88], [3.52, 1.34, 16.88], [3.52, 6.66, 16.88], [3.52, 9.33, 16.88], [1.76, 14.03, 17.9], [1.76, 9.96, 17.9], [1.76, 11.99, 17.9], [0.05, 1.99, 18.97], [0.05, 6.03, 18.95], [0.04, 4.01, 18.99], [1.69, 12.06, 19.88], [1.79, 4.14, 20.1], [1.78, 15.96, 19.96], [1.78, 7.87, 19.98], [1.74, 14.62, 19.9], [1.82, 1.31, 20.0], [1.83, 6.53, 20.08], [1.74, 9.2, 19.86], [3.51, 14.02, 20.9], [3.51, 9.91, 20.77], [3.44, 11.97, 20.81], [1.9, 1.97, 22.01], [1.96, 6.01, 22.28], [1.8, 3.99, 22.22], [3.15, 11.77, 22.75], [-0.0, 3.7, 23.32], [0.1, 0.12, 22.94], [0.07, 8.14, 22.97], [0.02, 14.79, 22.82], [0.22, 1.44, 23.11], [0.27, 6.83, 23.19], [3.44, 9.46, 22.83], [1.81, 14.12, 23.81], [1.75, 9.82, 24.02], [1.31, 12.05, 23.76], [0.63, 12.29, 43.3], [2.39, 11.03, 43.6], [2.39, 8.23, 43.6], [2.39, 9.63, 41.98], [0.63, 8.3, 41.76], [0.63, 10.94, 41.76], [0.63, 12.29, 39.87], [2.39, 10.96, 39.95], [2.39, 8.28, 39.95], [2.39, 9.63, 38.16], [0.63, 8.29, 38.16], [0.63, 10.96, 38.16], [0.63, 12.29, 36.36], [2.39, 10.95, 36.36], [2.39, 8.3, 36.36], [2.39, 9.63, 34.56], [0.63, 8.29, 34.56], [0.63, 10.96, 34.56], [0.63, 12.29, 32.76], [2.39, 10.95, 32.76], [2.39, 8.3, 32.76], [2.39, 9.63, 30.95], [0.63, 8.29, 30.95], [0.63, 10.96, 30.95], [0.65, 12.35, 29.25], [2.41, 11.35, 29.2], [2.36, 8.63, 29.13], [2.42, 9.39, 27.16], [0.5, 7.83, 27.28], [0.69, 10.49, 27.39], [0.73, 12.06, 25.74], [2.53, 10.83, 25.63], [2.1, 8.29, 25.34], [0.63, 6.96, 43.3], [2.39, 5.7, 43.6], [2.39, 2.9, 43.6], [2.39, 4.3, 41.98], [0.63, 2.97, 41.76], [0.63, 5.61, 41.76], [0.63, 6.96, 39.87], [2.39, 5.63, 39.95], [2.39, 2.95, 39.95], [2.39, 4.3, 38.16], [0.63, 2.96, 38.16], [0.63, 5.63, 38.16], [0.63, 6.96, 36.36], [2.39, 5.62, 36.36], [2.39, 2.97, 36.36], [2.39, 4.3, 34.56], [0.63, 2.96, 34.56], [0.63, 5.63, 34.56], [0.63, 6.96, 32.76], [2.39, 5.62, 32.76], [2.39, 2.97, 32.76], [2.39, 4.3, 30.95], [0.63, 2.96, 30.95], [0.63, 5.63, 30.95], [0.61, 7.04, 29.23], [2.37, 6.0, 29.12], [2.42, 3.35, 29.05], [2.39, 4.08, 26.98], [0.7, 2.54, 27.2], [0.61, 5.17, 27.11], [0.59, 6.72, 25.54], [2.32, 5.63, 25.34], [2.64, 2.98, 25.21], [0.63, 1.63, 43.3], [2.39, 0.37, 43.6], [2.39, 13.56, 43.6], [2.39, 14.96, 41.98], [0.63, 13.63, 41.76], [0.63, 0.28, 41.76], [0.63, 1.63, 39.87], [2.39, 0.3, 39.95], [2.39, 13.61, 39.95], [2.39, 14.96, 38.16], [0.63, 13.62, 38.16], [0.63, 0.3, 38.16], [0.63, 1.63, 36.36], [2.39, 0.29, 36.36], [2.39, 13.63, 36.36], [2.39, 14.96, 34.56], [0.63, 13.62, 34.56], [0.63, 0.3, 34.56], [0.63, 1.63, 32.76], [2.39, 0.29, 32.76], [2.39, 13.63, 32.76], [2.39, 14.96, 30.95], [0.63, 13.62, 30.95], [0.63, 0.3, 30.95], [0.61, 1.75, 29.18], [2.37, 0.7, 29.07], [2.42, 14.02, 29.14], [2.32, 14.79, 27.22], [0.69, 13.29, 27.41], [0.54, 15.91, 27.18], [0.43, 1.33, 25.54], [2.22, 0.26, 25.32], [2.5, 13.58, 25.59]], "largest_force_eV_per_A": 0.015}, "run_times": ["structure search with the learned potential PET-MAD and D3 (183 atoms): 411 s on 16 vCPUs (AMD EPYC).", "r²SCAN+rVV10 potentials and edges of a bulk crystal in our DFT code, 2 runs (3 to 14 atoms): 3 to 5 s each on 16 vCPUs (AMD EPYC).", "HSE06 band edges of a bulk crystal in our DFT code, 2 runs (3 to 14 atoms): 7 s each on 16 vCPUs (AMD EPYC, Intel Xeon).", "r²SCAN+rVV10 relaxation of a slab in our DFT code, 3 runs (84 to 183 atoms): 78 to 926 s each on 16 vCPUs (AMD EPYC).", "r²SCAN+rVV10 single point of a slab in our DFT code, 3 runs (84 to 183 atoms): 41 to 238 s each on 16 vCPUs (AMD EPYC, Intel Xeon)."]}